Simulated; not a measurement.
{"material": "P6₃mc CdSe(0001)A on F-43m ZnTe(111)B", "family": "junctions of semiconductors and insulators", "design": {"substrate": "ZnTe", "film": "CdSe", "fit": 1}, "method": "One abrupt interface between two stoichiometric slabs in vacuum, at 0 K, with the film strained to the substrate. Indices are on the axes of each space group's standard setting. Each crystal was relaxed beforehand in r²SCAN+rVV10 in VASP. The learned potential PET-MAD ranked its faces and endings, and with D3 chose the arrangement, and but for magnetic metals and some other magnets set the film's thinning and inner displacements and each slab's far face, which DFT holds as they are. r²SCAN+rVV10 in our DFT code (PAW, 480 eV, dipole correction) relaxed up to 6 Å on each side of the interface, and the same atoms of each slab alone, for up to three pairs of endings. The values are those of the pair with the highest work of separation less the cost of its two cuts, which is the potential's less what the bare slabs gain in DFT. Band edges are those of the unstrained bulk crystals in HSE06, plus any spin–orbit shift from r²SCAN in VASP, lined up by the atoms' potentials in each slab's middle, and followed to the interface along any field there.", "check_against_measurements": {"summary": "The valence offsets were compared with published measurements on 103 pairs, whatever face was measured, and the conduction offsets on 40, many of them derived from measured gaps. They were 0.91 and 0.93 eV off (root mean square). Half of the valence offsets were within 0.38 eV, but 19 missed by over 1 eV, and the worst by 3.9 eV. Sorted afterwards, those with a face that is said to be made neutral by a partly filled plane, or with a warning of a field, did no better than predicting no change, and those with a gap of over 6 eV were about 1.2 eV off. The work and the dipole are unchecked. About a fifth of the library was added after this comparison: most of its magnets, ordered alloys and semimetals, every crystal of over 24 atoms, and those with Pr, Nd or a noble gas.", "properties": {"valence offset": {"bar": "missed, with a mean error in a change of 0.92 eV, against a bar of 0.35 and 1.76 for predicting no change", "least_change_taken_as_resolved": "0.95 eV"}, "conduction offset": {"bar": "missed, with a mean error in a change of 0.70 eV, against a bar of 0.35 and 1.42 for predicting no change", "least_change_taken_as_resolved": "0.95 eV"}}}, "known_limit": "Our DFT code often warns that a k-mesh, which is shifted off Γ, lacks the crystal's symmetry. For 107 bulk crystals with that warning, the HSE06 gaps were within 0.1 eV of VASP's. Its effect on the slabs is untested.", "warnings": ["Nothing tests how far the two crystals would react in time, or whether this interface could be grown. Other faces, endings or oxygen contents can give very different values."], "caution": "Some of these results are doubtful; see the notes after them.", "substrate": {"formula": "ZnTe", "space_group": "F-43m", "lattice_lengths_A": [6.085, 6.085, 6.085], "face": "(111)B", "cells_in_the_ending": 4, "outer_planes_before_relaxing": "Zn, Te₄ at 2.6 Å", "on_the_relaxed_bare_face": "each element's outermost atom lies at a depth of 0.0 Å for Te and 0.7 Å for Zn", "hse06_gap_eV": 2.03, "r2scan_rvv10_gap_without_spin_orbit_coupling_eV": 1.83, "spin_orbit_coupling_included": true, "bare_ionisation_energy_eV": 5.72, "bare_electron_affinity_eV": 3.69}, "film": {"formula": "CdSe", "space_group": "P6_3mc", "lattice_lengths_A": [4.328, 4.328, 7.049], "face": "(0001)A", "cells_in_the_ending": 4, "outer_planes_before_relaxing": "Cd₃, Se₄ at 0.9 Å", "on_the_relaxed_bare_face": "each element's outermost atom lies at a depth of 0.0 Å for Se and 0.0 Å for Cd", "note": "The lattice lengths are the unstrained crystal's, and the bare levels the strained film's.", "hse06_gap_eV": 1.46, "r2scan_rvv10_gap_without_spin_orbit_coupling_eV": 1.08, "spin_orbit_coupling_included": true, "bare_ionisation_energy_eV": 5.72, "bare_electron_affinity_eV": 4.26}, "fit": "4 cells of CdSe(0001)A on 4 of ZnTe(111)B, with [1-210] along [10-1], in 64.1 Å² and 112 atoms; the film is strained by −0.6% and −0.6% in the plane and +0.5% along its normal", "values": {"valence_offset_eV": -0.73, "conduction_offset_eV": -1.3, "work_of_separation_J_per_m2": 1.13, "shortest_distance_across_A": 2.49, "interface_dipole_eV": -0.73, "alignment": "staggered (type II), with the lower conduction edge in CdSe and the higher valence edge in ZnTe"}, "standard_errors": {}, "definitions": {"valence_offset_eV": "The film's valence edge less the substrate's.", "conduction_offset_eV": "The film's conduction edge less the substrate's.", "work_of_separation_J_per_m2": "The energy to part the interface into two relaxed slabs, with the film still strained.", "shortest_distance_across_A": "The shortest distance between an atom of the substrate and one of the film.", "interface_dipole_eV": "How far joining raises the film's levels against the substrate's, from where a common vacuum level puts them."}, "search": ["the learned potential PET-MAD, with D3's dispersion, relaxed 64 placings of 4 pairs of endings, and has a work of separation of 1.18 J/m² for this one", "ZnTe(111)B is made neutral by a partly filled outer plane, and ends, before relaxing and in 4 cells of its face, in Zn, Te₄ at 2.6 Å", "CdSe(0001)A is made neutral by a partly filled outer plane, and ends, before relaxing and in 4 cells of its face, in Cd₃, Se₄ at 0.9 Å"], "other_endings": ["in the same DFT with ZnTe ending in Te₃, Zn₄ at 0.9 Å and CdSe ending in Se, Cd₄ at 2.7 Å, which ranks 0.25 J/m² behind: valence offset −0.47 eV, conduction offset −1.05 eV, dipole +0.53 eV and work of separation 1.44 J/m², with a bare ionisation energy of 5.81 eV for ZnTe, a bare ionisation energy of 6.82 eV for CdSe and Se–Zn nearest across (its joined cell's furthest atom, of Se, moved 0.14 Å; less sure, for a field in a slab, next to no gap in the joined cell, states deep in a bare slab's gap and a rearranged bare slab)", "in the same DFT with CdSe ending in Se, Cd₄ at 2.7 Å, which ranks 0.97 J/m² behind: valence offset −1.06 eV, conduction offset −1.63 eV, dipole +0.04 eV and work of separation 0.45 J/m², with a bare ionisation energy of 6.82 eV for CdSe and Cd–Zn nearest across (its joined cell's furthest atom, of Zn, moved 2.40 Å; less sure, for a rearranged joined cell and a rearranged bare slab)"], "bonding": "shortest distance across 2.49 Å (Se–Zn, the film's atom first); contacts within 1.17 times their covalent radii and 0.7 Å of both atoms' shortest: Se–Zn 4.7 per nm² at 2.49 Å, Cd–Te 4.7 per nm² at 2.81 Å", "structure": {"cell_A": [[8.606, 0.0, 0.0], [-4.303, 7.453, 0.0], [0.0, 0.0, 60.48]], "symbols": "Zn Zn Zn Te Te Te Te Zn Zn Zn Zn Te Te Te Te Zn Zn Zn Zn Te Te Te Te Zn Zn Zn Zn Te Te Te Te Zn Zn Zn Zn Te Te Te Te Zn Zn Zn Zn Te Te Te Te Zn Zn Zn Zn Te Te Te Te Zn Cd Se Se Se Se Cd Cd Cd Cd Se Se Se Se Cd Cd Cd Cd Se Se Se Se Cd Cd Cd Cd Se Se Se Se Cd Cd Cd Cd Se Se Se Se Cd Cd Cd Cd Se Se Se Se Cd Cd Cd Cd Se Se Se Se Cd Cd Cd", "substrate_atoms": 56, "positions_from_the_learned_potential_A": [[2.31, 6.12, 6.74], [4.3, 2.67, 6.74], [-2.31, 6.13, 6.74], [-1.95, 3.61, 6.77], [-0.0, 0.24, 6.77], [1.94, 3.61, 6.77], [4.31, 0.0, 6.83], [0.0, 0.01, 9.42], [-2.14, 3.73, 9.42], [4.3, 0.0, 9.5], [2.14, 3.73, 9.41], [0.0, 4.97, 10.34], [2.15, 1.25, 10.34], [4.3, 4.97, 10.31], [6.46, 1.25, 10.34], [2.15, 1.24, 12.97], [-0.0, 4.97, 12.97], [6.45, 1.24, 12.97], [4.3, 4.97, 12.97], [2.15, 6.21, 13.84], [4.3, 2.48, 13.84], [-2.15, 6.21, 13.84], [0.0, 2.48, 13.84], [4.3, 2.48, 16.48], [2.15, 6.21, 16.48], [0.0, 2.48, 16.48], [-2.15, 6.21, 16.48], [-0.0, 0.0, 17.36], [-2.15, 3.73, 17.36], [4.3, 0.0, 17.36], [2.15, 3.73, 17.36], [-2.15, 3.73, 19.99], [-0.0, 0.0, 19.99], [2.15, 3.73, 19.99], [4.3, 0.0, 19.99], [2.15, 1.24, 20.87], [-0.0, 4.97, 20.87], [6.45, 1.24, 20.87], [4.3, 4.97, 20.87], [-0.0, 4.97, 23.51], [2.15, 1.24, 23.51], [4.3, 4.97, 23.51], [6.45, 1.24, 23.51], [4.3, 2.49, 24.38], [2.15, 6.2, 24.38], [0.0, 2.49, 24.38], [-2.15, 6.21, 24.36], [2.15, 6.18, 27.02], [4.28, 2.49, 27.02], [-2.15, 6.21, 26.99], [0.02, 2.49, 27.03], [6.45, 3.72, 27.84], [4.3, 7.44, 27.85], [2.15, 3.72, 27.98], [-0.0, 7.45, 27.84], [2.15, 3.72, 30.65], [4.32, 2.44, 53.74], [4.31, 4.82, 52.72], [2.27, 1.23, 52.74], [6.35, 1.22, 52.72], [-0.01, 4.9, 52.94], [2.0, 3.77, 51.72], [0.02, 0.01, 52.01], [0.02, 7.16, 51.72], [-1.99, 3.77, 51.71], [2.14, 3.71, 49.1], [4.3, 7.43, 49.3], [-0.01, 7.42, 49.11], [6.45, 3.71, 49.11], [4.29, 4.95, 48.28], [2.14, 1.22, 48.28], [6.45, 1.22, 48.28], [-0.01, 4.95, 48.28], [4.29, 4.95, 45.63], [2.14, 1.22, 45.63], [6.45, 1.22, 45.63], [-0.01, 4.95, 45.63], [2.14, 3.7, 44.73], [4.29, 7.43, 44.73], [-0.01, 7.43, 44.73], [6.45, 3.7, 44.73], [2.14, 3.7, 42.09], [4.29, 7.43, 42.09], [-0.01, 7.43, 42.09], [6.45, 3.7, 42.09], [4.29, 4.95, 41.19], [2.14, 1.22, 41.19], [6.45, 1.22, 41.19], [-0.01, 4.95, 41.19], [4.29, 4.95, 38.54], [2.14, 1.22, 38.54], [6.45, 1.22, 38.54], [-0.01, 4.95, 38.54], [2.14, 3.7, 37.65], [4.29, 7.43, 37.65], [-0.01, 7.43, 37.65], [6.45, 3.7, 37.65], [2.15, 3.71, 35.01], [4.31, 7.43, 34.99], [-0.02, 7.42, 34.99], [6.45, 3.73, 34.99], [4.28, 4.94, 34.1], [2.15, 1.24, 34.1], [6.45, 1.22, 34.17], [0.01, 4.94, 34.1], [4.19, 4.9, 31.45], [2.15, 1.36, 31.45], [6.45, 1.23, 31.53], [0.1, 4.9, 31.45], [4.31, 7.44, 30.66], [-0.01, 7.45, 30.65], [6.46, 3.72, 30.65]], "relaxed_positions_A": [[2.31, 6.12, 6.74], [4.3, 2.67, 6.74], [-2.31, 6.13, 6.74], [-1.95, 3.61, 6.77], [-0.0, 0.24, 6.77], [1.94, 3.61, 6.77], [4.31, 0.0, 6.83], [0.0, 0.01, 9.42], [-2.14, 3.73, 9.42], [4.3, 0.0, 9.5], [2.14, 3.73, 9.41], [0.0, 4.97, 10.34], [2.15, 1.25, 10.34], [4.3, 4.97, 10.31], [6.46, 1.25, 10.34], [2.15, 1.24, 12.97], [0.0, 4.97, 12.97], [6.45, 1.24, 12.97], [4.3, 4.97, 12.97], [2.15, 6.21, 13.84], [4.3, 2.48, 13.84], [-2.15, 6.21, 13.84], [0.0, 2.48, 13.84], [4.3, 2.48, 16.48], [2.15, 6.21, 16.48], [0.0, 2.48, 16.48], [-2.15, 6.21, 16.48], [0.0, 0.0, 17.36], [-2.15, 3.73, 17.36], [4.3, 0.0, 17.36], [2.15, 3.73, 17.36], [-2.15, 3.73, 19.99], [0.0, 0.0, 19.99], [2.15, 3.73, 19.99], [4.3, 0.0, 19.99], [2.15, 1.24, 20.87], [0.0, 4.97, 20.87], [6.45, 1.24, 20.87], [4.3, 4.97, 20.87], [0.0, 4.97, 23.51], [2.15, 1.24, 23.51], [4.3, 4.97, 23.51], [6.45, 1.24, 23.51], [4.3, 2.49, 24.39], [2.15, 6.2, 24.38], [0.01, 2.49, 24.38], [-2.15, 6.21, 24.36], [2.15, 6.18, 27.02], [4.28, 2.49, 27.02], [-2.15, 6.21, 26.99], [0.02, 2.49, 27.02], [6.45, 3.72, 27.85], [4.3, 7.45, 27.85], [2.15, 3.72, 27.99], [-0.0, 7.45, 27.85], [2.15, 3.72, 30.66], [4.32, 2.44, 53.75], [4.31, 4.83, 52.72], [2.27, 1.23, 52.74], [6.35, 1.23, 52.73], [-0.01, 4.91, 52.95], [1.99, 3.78, 51.72], [0.02, 0.02, 52.02], [0.02, 7.16, 51.73], [-1.99, 3.78, 51.72], [2.14, 3.72, 49.11], [4.3, 7.44, 49.31], [-0.01, 7.43, 49.12], [6.45, 3.72, 49.11], [4.29, 4.95, 48.29], [2.14, 1.23, 48.29], [6.45, 1.23, 48.29], [-0.01, 4.95, 48.29], [4.29, 4.95, 45.64], [2.14, 1.23, 45.64], [6.45, 1.23, 45.64], [-0.01, 4.95, 45.64], [2.14, 3.71, 44.74], [4.29, 7.44, 44.74], [-0.01, 7.44, 44.74], [6.45, 3.71, 44.74], [2.14, 3.71, 42.09], [4.29, 7.44, 42.09], [-0.01, 7.44, 42.09], [6.45, 3.71, 42.09], [4.29, 4.95, 41.2], [2.14, 1.23, 41.2], [6.45, 1.23, 41.2], [-0.01, 4.95, 41.2], [4.29, 4.95, 38.55], [2.14, 1.23, 38.55], [6.45, 1.23, 38.55], [-0.01, 4.95, 38.55], [2.14, 3.71, 37.65], [4.29, 7.44, 37.65], [-0.01, 7.44, 37.65], [6.45, 3.71, 37.65], [2.15, 3.71, 35.03], [4.32, 7.43, 35.01], [-0.02, 7.42, 35.01], [6.45, 3.73, 35.01], [4.29, 4.94, 34.1], [2.15, 1.24, 34.1], [6.45, 1.22, 34.18], [0.02, 4.94, 34.1], [4.19, 4.9, 31.46], [2.15, 1.36, 31.46], [6.45, 1.23, 31.54], [0.11, 4.9, 31.46], [4.3, 7.44, 30.66], [-0.01, 7.44, 30.66], [6.45, 3.73, 30.66]], "largest_force_eV_per_A": 0.011}, "notes_on_the_results": {"warnings": ["ZnTe's bare levels, and so the dipole, are those of its partly filled plane, and may be far from a real surface's. So may the line-up, where the crystals hardly bond.", "CdSe's bare levels, and so the dipole, are those of its partly filled plane, and may be far from a real surface's. So may the line-up, where the crystals hardly bond.", "Alone, the slab of ZnTe has rearranged, moving an atom of Zn by 3.9 Å. Its bare levels are that slab's, and the work is measured against it."]}, "run_times": ["structure search with the learned potential PET-MAD and D3 (112 atoms): 392 s on 16 vCPUs (AMD EPYC).", "r²SCAN+rVV10 potentials and edges of a bulk crystal in our DFT code, 2 runs (2 to 4 atoms): 4 to 6 s each on 16 vCPUs (AMD EPYC).", "HSE06 band edges of a bulk crystal in our DFT code, 2 runs (2 to 4 atoms): 26 s each on 16 vCPUs (Intel Xeon).", "r²SCAN+rVV10 relaxation of a slab in our DFT code, 7 runs (56 to 112 atoms): 47 to 190 s each on 16 vCPUs (AMD EPYC).", "r²SCAN+rVV10 single point of a slab in our DFT code, 7 runs (56 to 112 atoms): 55 to 449 s each on 16 vCPUs (AMD EPYC, Intel Xeon)."]}